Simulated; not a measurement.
{"material": "amorphous Ge₂₅Si₇Te₆₈", "family": "chalcogenide glasses", "design": {"Ge": 25, "As": 0, "Sb": 0, "Si": 7, "Ga": 0, "chalcogens": {"Te": 100}}, "nominal_atomic_percent": {"Ge": 25, "Si": 7, "Te": 68.0}, "method": "One small cell of this glass, which a learned potential quenched from the melt. r²SCAN-D3 in the DFT code relaxed the atoms without spin, in a cell whose volume the potential had set, and HSE06 was run on the result. A gap lies between a cell's highest filled and lowest empty levels at Γ. The gap without tail states leaves about four orbitals per hundred atoms out of each band. The formation energy is from the elements' crystals, with no correction. The quench is many orders of magnitude faster than any real melt's, and the glass has no hydrogen or pores, so a deposited film may be denser or lighter. This composition may crystallise or unmix when it is really melted. In tests r²SCAN-D3 lowered the potential's resting cells by 20 to 75 meV/atom, so the potential's structures are approximate.", "check_against_measurements": "None of these values has been checked against measurements.", "atoms_in_the_cell": {"Ge": 20, "Si": 6, "Te": 54}, "shows_crystalline_order": false, "formation_energy_ev_per_atom": 0.054, "r2scan_gap_ev": 0.475, "r2scan_gap_without_tail_states_ev": 1.006, "hse06_gap_ev": 0.669, "hse06_gap_without_tail_states_ev": 1.349, "relaxation": {"converged": true, "steps": 41, "energy_change_ev": -3.526, "largest_force_left_ev_per_angstrom": 0.034}, "structure_from_the_learned_potential": {"cubic_cell_side_angstrom": 14.08, "positions_angstrom": {"Ge": [[8.421, 6.791, 2.348], [8.879, 9.673, 0.673], [10.425, 13.343, 1.549], [4.994, 3.787, 0.25], [2.04, 5.937, 8.691], [8.701, 12.111, 4.218], [5.126, 7.736, 0.338], [3.896, 3.429, 10.395], [4.29, 0.697, 12.472], [10.402, 3.395, 9.832], [4.311, 4.409, 6.898], [10.527, 2.542, 13.646], [5.512, 5.638, 3.708], [7.935, 10.55, 12.558], [2.153, 4.358, 13.708], [6.968, 8.771, 11.096], [0.753, 12.46, 0.251], [11.502, 5.501, 4.268], [12.169, 9.778, 10.812], [6.797, 0.977, 2.532]], "Si": [[13.409, 4.814, 1.602], [12.626, 13.894, 4.108], [0.613, 12.217, 6.701], [6.253, 2.014, 4.729], [4.172, 10.761, 11.956], [7.422, 2.478, 7.699]], "Te": [[11.128, 3.811, 2.08], [6.702, 8.933, 2.142], [12.962, 11.55, 4.945], [8.653, 8.332, 9.155], [13.021, 0.131, 1.592], [9.472, 7.077, 4.736], [7.201, 4.365, 1.899], [3.105, 9.019, 13.393], [1.168, 3.127, 1.855], [13.75, 6.965, 8.851], [8.182, 3.447, 5.475], [3.592, 6.301, 1.906], [9.512, 12.195, 11.312], [10.371, 10.708, 2.669], [10.076, 0.369, 4.135], [4.091, 3.32, 4.38], [13.457, 12.971, 8.788], [6.299, 9.44, 6.265], [13.603, 6.69, 3.294], [11.694, 11.363, 12.857], [2.124, 3.353, 8.061], [11.722, 10.861, 8.475], [2.152, 13.921, 5.679], [6.147, 2.627, 12.149], [8.608, 0.749, 0.063], [12.089, 4.074, 6.399], [4.255, 11.362, 5.936], [6.54, 6.602, 12.54], [4.924, 9.717, 9.806], [5.91, 12.069, 13.238], [6.379, 12.494, 3.127], [1.838, 9.94, 2.871], [10.179, 7.394, 0.51], [9.525, 4.374, 12.081], [3.943, 13.837, 9.869], [4.38, 1.373, 1.366], [2.093, 10.246, 7.266], [3.549, 6.904, 6.77], [3.237, 5.965, 11.02], [13.833, 10.097, 1.028], [2.005, 2.192, 12.045], [5.805, 0.71, 6.865], [12.899, 2.759, 10.039], [14.005, 1.536, 5.339], [12.585, 1.381, 12.445], [10.201, 5.28, 8.02], [0.498, 8.777, 10.756], [8.458, 11.126, 6.606], [10.497, 7.773, 11.106], [6.342, 4.494, 8.755], [13.823, 5.641, 13.365], [2.198, 12.235, 11.333], [2.784, 12.399, 2.03], [9.098, 1.253, 9.11]]}}, "structure_relaxed_by_dft": {"cubic_cell_side_angstrom": 14.08, "positions_angstrom": {"Ge": [[9.493, 6.238, 2.856], [8.722, 9.251, 0.856], [9.743, 13.175, 1.216], [4.68, 3.397, 0.094], [1.918, 6.125, 8.554], [8.605, 11.839, 4.222], [5.073, 8.006, 0.423], [3.742, 3.446, 10.149], [4.265, 0.592, 12.017], [10.31, 3.379, 9.627], [4.062, 4.655, 6.537], [10.811, 2.959, 13.676], [5.596, 5.81, 3.404], [8.072, 10.589, 12.855], [2.135, 3.692, 13.844], [7.153, 8.978, 11.157], [0.7, 12.143, 0.617], [12.339, 5.814, 4.714], [12.147, 9.806, 10.663], [6.518, 0.776, 2.381]], "Si": [[13.884, 4.826, 1.823], [12.272, 13.407, 4.048], [0.373, 12.137, 6.874], [6.273, 2.112, 4.38], [4.349, 10.953, 11.933], [7.363, 2.576, 7.269]], "Te": [[11.497, 4.217, 2.621], [6.671, 8.716, 2.396], [13.114, 11.202, 4.938], [8.827, 8.193, 9.332], [12.4, 13.801, 1.528], [10.638, 7.771, 4.808], [6.727, 4.469, 1.361], [3.174, 9.494, 13.585], [1.051, 2.624, 1.89], [13.573, 6.992, 8.71], [8.275, 3.473, 5.07], [3.509, 6.427, 1.804], [9.868, 12.553, 12.504], [10.228, 10.421, 2.688], [9.915, 14.028, 4.766], [4.106, 3.49, 4.165], [12.993, 12.963, 8.739], [5.997, 9.216, 6.237], [0.593, 6.401, 3.642], [12.309, 11.31, 12.779], [1.817, 3.664, 7.581], [11.053, 11.021, 8.651], [1.661, 0.132, 6.223], [5.856, 2.93, 11.885], [8.548, 1.528, 0.887], [12.805, 4.468, 7.039], [4.034, 11.11, 5.6], [6.668, 6.912, 12.724], [5.203, 9.975, 9.792], [6.131, 12.349, 13.104], [6.389, 12.284, 2.901], [2.136, 9.714, 3.178], [10.441, 7.331, 0.617], [9.562, 4.401, 11.9], [3.768, 13.835, 9.453], [4.187, 1.02, 1.196], [2.123, 10.443, 7.63], [3.246, 7.14, 6.46], [3.289, 6.088, 10.731], [14.066, 9.695, 1.374], [1.909, 2.087, 11.807], [5.892, 0.693, 6.445], [12.772, 2.639, 9.819], [13.473, 1.285, 5.125], [12.227, 1.33, 12.246], [10.137, 5.15, 7.707], [0.517, 9.055, 10.451], [8.099, 10.932, 6.614], [10.7, 7.718, 11.257], [6.155, 4.627, 8.178], [0.376, 5.625, 13.562], [2.346, 12.369, 11.328], [2.37, 12.411, 2.696], [8.781, 1.37, 8.927]]}}, "run_times": ["a learned potential's quench at 0.5 K/ps in LAMMPS, 4 melts to a run, 4 runs (400 atoms): 4,126 to 4,350 s each on 4 vCPUs (Intel Xeon).", "a learned potential's quench of 6 small cells in LAMMPS (81 atoms): 146 s on 4 vCPUs (Intel Xeon).", "r²SCAN-D3 relaxation, 6 runs (79 to 81 atoms): 162 to 634 s each on 16 vCPUs (AMD EPYC, Intel Xeon).", "r²SCAN-D3 single point, 6 runs (79 to 81 atoms): 9 to 27 s each on 16 vCPUs (AMD EPYC, Intel Xeon).", "HSE06 single point, 6 runs (79 to 81 atoms): 27 to 53 s each on 16 vCPUs (AMD EPYC, Intel Xeon)."]}